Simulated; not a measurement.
{"property": "nucleation of a metal on a surface: a small cluster, flat against heaped", "metal": "Pt", "atoms": 4, "substrate": "bare cubic TaN(100), distorted", "series": ["Pt clusters on bare cubic TaN(100), distorted, by the number of atoms", "Clusters of 4 atoms on bare cubic TaN(100), distorted, by the metal", "Clusters of 4 Pt atoms, by the substrate"], "slab": "The slab was cut from the bulk crystal, with 3 atomic layers. The lowest is held at the bulk's places. Its cell has 96 atoms. Real cubic TaN has vacancies. This perfect, thin slab distorts, which in r²SCAN+rVV10 lifts one top N in four and lowers the energy by about 0.17 eV for each top Ta. That pattern is this cell's, not a measured one, and another functional or an adsorbate can change it. ", "method": "Plane-wave PAW DFT, with a dipole correction, a 3×3 k-mesh and 0.15 eV of Gaussian smearing, from which the energies are extrapolated to none. PBEsol (cutoff 510 eV) chose the structures. r²SCAN+rVV10 (570 eV) and RPBE (510 eV) relaxed those again wherever they give a value, with no wider search. All are on r²SCAN+rVV10's lattice. In the DFT code each final energy had a search for lower electronic states with collinear spins, which doesn't try every magnetic order. There is no spin–orbit, zero-point or thermal term, and no vibrations were calculated. The free atom is in each method's lowest state, which needn't be the real atom's.", "search": "The learned potentials PET-MAD-S v1.6.0 and PET-OMat-S v1.0.0 (with D3) and a third one relaxed 450 random, grown and altered starts, and any that split or came within 4.3 Å of its periodic image was dropped. PBEsol at 450 eV on a 2×2 k-mesh shifted off Γ began to relax 21 of their low structures, and went on with 9, of which 4 had the full settings. A potential also chose some of the relaxations' steps, but every structure here ends on DFT's own forces (at most 0.06 eV/Å, or 0.08 in the other relaxed methods). In r²SCAN+rVV10 the lone adatom is a lower one, at another site or spin than the one that is printed, from a separate search for its diffusion in the same cell. The clusters had no such search, so that is left out of the agreement on the binding's sign.", "definitions": "A cluster is heaped if an atom sits on top of others, or stands over 1.2 Å above one and clearly further from the slab, so an upright one counts. Any other is called flat, and can be tilted, puckered or even three-dimensional. Either may be a saddle. One under which a bond of the slab has parted counts apart, as reacted. Reactions, alloying and defects weren't searched for. But for their difference, the energies are of the lower of flat and heaped, and a positive binding is a gain.", "known_errors": "This method missed our own marks against measurements. In r²SCAN+rVV10, dimers' binding on metals had a median error of 47% (0.09 eV; always guessing the measured median gives 34%), too strong in 6 of 14, with the right sign in 10 of 11 changes over 0.1 eV. Lone atoms' binding, nearly all on metals, had a median error of 26% (0.53 eV; always guessing the measured median gives 15%), too strong in 21 of 26, with the right sign in 48 of 62 changes over 0.1 eV. Whether the flat cluster of six is the lower gave the observed wetting in 50 of 59 pairs, and wrongly said 'wets' in 9 and 'does not wet' in 0, while guessing that metals alone are wetted gets 50. No nitride, silica or passivated face was among these. A search of twice the effort from another seed, on 25 random pairs of this sort, ended over 0.1 eV lower for 8 of 129 structures and as much higher for 1 (by at most 1.2 eV, or 11% of that one's binding against free atoms). It found 6 forms that the first hadn't, and missed 3. With a denser mesh (and a metal one layer thicker) or a wider sheet, the binding per atom of 12 clusters of four against free atoms moved by at most 0.09 eV (2%). Heaped less flat moved by at most 0.11 eV (10% of its mean size), but for one case whose new search missed the lowest heap, by 2.0 eV.", "doubts": ["Some of these results are doubtful; see the notes after them."], "energies_eV": {"heaped less flat, for the whole cluster (positive if flat is lower)": {"PBEsol": 0.84, "r²SCAN+rVV10": 1.5, "RPBE": 1.79}, "binding per atom, against lone adatoms": {"PBEsol": 0.6, "r²SCAN+rVV10": 0.56, "RPBE": 0.44}, "binding of the last atom, against a lone adatom": {"PBEsol": 0.76, "r²SCAN+rVV10": 0.74, "RPBE": 0.62}, "energy per atom over the bulk metal": {"PBEsol": 0.66, "r²SCAN+rVV10": 0.47, "RPBE": 0.18}, "binding per atom, against free atoms": {"PBEsol": 5.76, "r²SCAN+rVV10": 5.64, "RPBE": 4.65}, "binding against two clusters, of 2 and 2 atoms": {"PBEsol": 1.19, "r²SCAN+rVV10": 1.28, "RPBE": 1.16}}, "agreement_on_the_sign": {"heaped less flat, for the whole cluster (positive if flat is lower)": "all 3 methods agree", "binding per atom, against lone adatoms": "all 2 methods agree"}, "reacted_over_the_lowest_intact_in_PBEsol_eV": -0.89, "structures_in_PBEsol": {"surface_cell_ang": [[12.41, 0.0], [0.0, 12.41]], "flat": {"shape": "planar", "raised_atoms": 0, "distances_between_neighbours_ang": [2.58, 2.61, 2.64], "each_atom's_nearest_in_the_slab_ang": ["Ta 2.63, N 2.64, Ta 2.69, N 3.01", "Ta 2.65, Ta 2.70, N 2.83, N 2.86", "Ta 2.57, N 2.66, Ta 2.77", "Ta 2.56, Ta 2.62, N 2.87, N 2.91"], "heights_over_the_clean_slab's_highest_atom_but_H_ang": [1.86, 1.86, 1.96, 1.99], "largest_move_of_a_slab_atom_but_H_ang": 0.41, "bader_charge_e": -2.27, "atoms'_Hirshfeld_moments_muB": [0.0, 0.0, 0.0, 0.0], "moment_of_the_cell_muB": 0.0, "work_function_eV": 4.17, "binding_within_the_cluster_lifted_off_and_frozen_eV": 9.2, "binding_of_that_frozen_cluster_to_the_slab_eV": 13.83, "distance_to_its_periodic_image_ang": 5.3, "atoms_from_its_middle_ang": ["Pt -0.36 3.79 -0.06", "Pt -0.42 1.18 -0.06", "Pt -0.37 -1.40 0.04", "Pt 1.15 -3.57 0.08"], "nearest_slab_atoms_ang": ["Ta 1.19 -1.97 -1.92", "Ta 1.25 -4.93 -2.15", "Ta 1.18 4.22 -2.15", "N -0.40 2.68 -2.45", "Ta -1.97 1.12 -2.20", "N -0.31 -0.42 -2.43", "Ta -1.92 4.30 -2.19", "Ta 1.19 1.21 -2.22", "Ta -1.94 -1.84 -2.20", "N 2.88 -3.44 -2.21", "N -0.46 -3.49 -2.34", "N -0.36 5.93 -2.18"]}, "heaped": {"shape": "three-dimensional", "raised_atoms": 1, "distances_between_neighbours_ang": [2.52, 2.55, 2.56, 2.76, 2.81, 3.38], "each_atom's_nearest_in_the_slab_ang": ["N 2.07", "N 2.01", "Ta 3.93", "N 2.03"], "heights_over_the_clean_slab's_highest_atom_but_H_ang": [1.73, 1.5, 3.45, 1.57], "largest_move_of_a_slab_atom_but_H_ang": 0.26, "bader_charge_e": -1.28, "atoms'_Hirshfeld_moments_muB": [0.0, 0.0, 0.0, 0.0], "moment_of_the_cell_muB": 0.0, "work_function_eV": 4.1, "binding_within_the_cluster_lifted_off_and_frozen_eV": 11.43, "binding_of_that_frozen_cluster_to_the_slab_eV": 10.76, "distance_to_its_periodic_image_ang": 9.7, "atoms_from_its_middle_ang": ["Pt -1.63 -0.86 -0.34", "Pt 1.11 -1.02 -0.56", "Pt -0.03 0.15 1.39", "Pt 0.55 1.73 -0.49"], "nearest_slab_atoms_ang": ["N 0.68 -1.08 -2.52", "N 0.83 2.16 -2.46", "N -2.43 -1.06 -2.24", "Ta -0.93 0.62 -2.41", "Ta 2.46 -2.53 -2.36", "Ta 2.50 0.50 -2.35", "Ta -0.87 -2.69 -2.39", "Ta -0.90 3.56 -2.37", "N 4.02 -1.04 -2.13", "Ta 2.40 3.72 -2.45", "Ta -3.85 0.55 -2.47"]}, "reacted": {"shape": "planar", "distances_between_neighbours_ang": [2.56, 2.67, 2.73, 2.77], "each_atom's_nearest_in_the_slab_ang": ["Ta 2.56, Ta 2.68, N 2.94", "N 2.09", "Ta 2.62, Ta 2.62", "Ta 2.51, Ta 2.66, Ta 2.69, N 2.84"], "heights_over_the_clean_slab's_highest_atom_but_H_ang": [2.39, 1.34, 2.33, 2.01], "slab_bonds_parted": {"N–Ta": 5, "Ta–Ta": 1}, "largest_move_of_a_slab_atom_but_H_ang": 1.13, "bader_charge_e": -2.57, "atoms'_Hirshfeld_moments_muB": [0.0, 0.0, 0.0, 0.0], "moment_of_the_cell_muB": 0.0, "work_function_eV": 4.18, "distance_to_its_periodic_image_ang": 8.4, "atoms_from_its_middle_ang": ["Pt 0.62 -2.26 0.37", "Pt -1.80 2.15 -0.68", "Pt -0.78 0.02 0.31", "Pt 1.97 0.09 -0.01"], "nearest_slab_atoms_ang": ["N -2.33 3.16 -2.43", "Ta 0.31 1.28 -1.71", "Ta 3.32 1.31 -1.74", "Ta -0.86 -1.72 -1.65", "Ta 2.26 -1.97 -1.73", "Ta -3.64 1.24 -2.42", "N 0.62 -0.67 -2.39", "N 0.87 -3.38 -2.33", "N -2.32 -0.43 -2.35", "Ta -0.67 4.58 -2.40", "N 4.34 -0.29 -2.23", "N -0.50 1.28 -3.61", "N 0.99 3.15 -2.21"]}}, "lone_adatom": {"binding_against_the_free_atom_eV": {"PBEsol": 5.16, "r²SCAN+rVV10": 5.08, "RPBE": 4.21}, "in_PBEsol": {"each_atom's_nearest_in_the_slab_ang": ["Ta 2.57, Ta 2.57, N 2.79, N 2.80"], "heights_over_the_clean_slab's_highest_atom_but_H_ang": [1.87], "largest_move_of_a_slab_atom_but_H_ang": 0.31, "bader_charge_e": -0.76, "atoms'_Hirshfeld_moments_muB": [0.0], "moment_of_the_cell_muB": 0.0, "work_function_eV": 3.7}}, "free_atom's_unpaired_electrons": {"PBEsol": 2.0, "r²SCAN+rVV10": 2.0, "RPBE": 2.0}, "bulk_metal_cohesive_energy_eV": {"PBEsol": 6.41, "r²SCAN+rVV10": 6.11, "RPBE": 4.83}, "clean_slab_in_PBEsol": {"work_function_eV": 3.39}, "other_runs": "Those of the lone adatom, the clean slab and the other references are in this pair's record of two atoms, and each smaller cluster's in its own.", "notes_on_the_results": {"doubts": ["With 2 and 4 Pt a reacted structure lies lower in PBEsol, so the intact ones that the energies use are only metastable.", "The program questioned the state or energy of the lone adatom in r²SCAN+rVV10 (unconfirmed_state) and the free atom in PBEsol (fractionally_occupied_shell).", "The clean slab is magnetic in r²SCAN+rVV10, which may be an artefact, and the energies there include whatever of that magnetism the metal quenches."]}, "run_times": ["relaxations with a learned potential, and not DFT, 5 runs (100 atoms): 1 to 28 s each on one shared H100.", "search for a cluster's structures on the learned potential PET-MAD-S v1.6.0 (100 atoms): 861 s on 8 vCPUs (AMD EPYC).", "search for a cluster's structures on the learned potential PET-OMat-S v1.0.0 (100 atoms): 422 s on 8 vCPUs (AMD EPYC).", "PBEsol points of a first look at a cluster, in the DFT code, 7 runs (100 atoms): 162 to 241 s each on 8 vCPUs (AMD EPYC, Intel Xeon).", "PBEsol points of a first look at a cluster (first steps chosen on PET-MAD-S v1.6.0, corrected to them), in the DFT code, 8 runs (100 atoms): 191 to 258 s each on 8 vCPUs (AMD EPYC).", "PBEsol points of a first look at a cluster (first steps chosen on PET-OMat-S v1.0.0, corrected to them), in the DFT code, 6 runs (100 atoms): 150 to 233 s each on 8 vCPUs (AMD EPYC).", "PBEsol points that relax a cluster (first steps chosen on PET-MAD-S v1.6.0, corrected to them), in the DFT code, 2 runs (100 atoms): 367 to 402 s each on 8 vCPUs (AMD EPYC).", "PBEsol points that relax a cluster (first steps chosen on PET-OMat-S v1.0.0, corrected to them), in the DFT code, 3 runs (100 atoms): 169 to 670 s each on 8 vCPUs (AMD EPYC, Intel Xeon).", "PBEsol points that relax a cluster, in the DFT code, 2 runs (100 atoms): 363 to 412 s each on 8 vCPUs (AMD EPYC).", "PBEsol points that relax a cluster, with the search for lower states, in the DFT code (100 atoms): 733 s on 32 vCPUs (AMD EPYC).", "PBEsol points that relax a cluster, with the search for lower states (first steps chosen on PET-OMat-S v1.0.0, corrected to them), in the DFT code, 2 runs (100 atoms): 743 to 1,190 s each on 32 vCPUs (AMD EPYC, Intel Xeon).", "PBEsol points that relax a cluster, with the search for lower states (first steps chosen on PET-MAD-S v1.6.0, corrected to them), in the DFT code (100 atoms): 902 s on 32 vCPUs (AMD EPYC).", "r²SCAN+rVV10 points that relax a cluster, with the search for lower states, in the DFT code (100 atoms): 6,195 s on 32 vCPUs (AMD EPYC).", "RPBE points that relax a cluster, with the search for lower states, in the DFT code (100 atoms): 2,373 s on 32 vCPUs (AMD EPYC).", "PBEsol single points of a cluster lifted off its slab, with the search for lower states, in the DFT code, 2 runs (4 atoms): 62 to 149 s each on 8 vCPUs (AMD EPYC).", "r²SCAN+rVV10 points that relax a cluster, with the search for lower states (first steps chosen on PET-OMat-S v1.0.0, corrected to them), in the DFT code (100 atoms): 3,930 s on 32 vCPUs (AMD EPYC).", "RPBE points that relax a cluster, with the search for lower states (first steps chosen on PET-OMat-S v1.0.0, corrected to them), in the DFT code (100 atoms): 1,432 s on 32 vCPUs (Intel Xeon)."]}